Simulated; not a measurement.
{"formula": "Tc2Ru5Ir", "space_group": "Amm2", "property": "orbital make-up of the electronic states", "method": {"name": "r²SCAN, with Löwdin's projections of the states", "program": "our DFT code", "known_error": "In our tests on 61 crystals, our DFT code and VASP agreed within 0.05 eV on a centre and 1 point on a share nine times in ten, but another choice of orbitals often changes a share by 10 to 60% of itself, and typically moves a centre by 0.1 eV, or by 0.3 for an early metal's d and 0.7 for a metal's p."}, "notes": ["Our DFT code projects the states on free atoms' orbitals, made orthogonal by Löwdin's method, and our own script averages over energy, so counts and shares are approximate.", "A shell's centre is the mean energy of the middle 80% of its filled states, over all its element's atoms, and its marks are the means around their 10% and 90% points. Its count includes its share of the bonds, so a formally empty shell has one too.", "Energies are from the Fermi level, and states are counted down to −12 eV. A shell may have gaps between its marks, so its centre is a mean and needn't be a level. Weight in a distant band can pull a mark far out, and the centre too.", "Densities of states are of both spins, and are converged to about 5%, except beside narrow peaks and in dips. Those at the Fermi level are averaged over about 0.1 eV, so beside a steep edge they take in its tail.", "The rest of the states lies in shells that aren't named, such as most elements' outer s, or in no orbital, as between the atoms. Most metals' empty p shells aren't projected on, so their neighbours' counts and shares take in part of that weight.", "These states are calculated without spin–orbit coupling, which would split Ir 5d."], "structure": {"cell": {"a": 4.292, "b": 5.437, "c": 9.399}, "sites": [["Tc", "2a", 0, 0, 0], ["Tc", "2b", 0.5, 0, 0.3308], ["Ru", "2a", 0, 0, 0.4976], ["Ru", "4d", 0, 0.2476, 0.2478], ["Ru", "4e", 0.5, 0.2481, 0.0817], ["Ir", "2b", 0.5, 0, 0.8317]], "relaxed_in": "r²SCAN", "starting_structure": "a guess, made by putting other elements into another crystal's structure, and relaxing or resizing it with learned potentials"}, "values": {"filled_shells": {"Tc 4d": {"electrons_per_atom": 5.9, "centre_eV": -3.16, "lower_mark_eV": -5.8, "upper_mark_eV": -0.9}, "Ru 4d": {"electrons_per_atom": 7.2, "centre_eV": -3.19, "lower_mark_eV": -5.8, "upper_mark_eV": -0.9}, "Ir 5d": {"electrons_per_atom": 7.8, "centre_eV": -3.93, "lower_mark_eV": -6.0, "upper_mark_eV": -1.2}}, "states_at_the_fermi_level_per_eV_per_atom": 0.68, "mean_states_per_eV_per_atom_in_ranges_from_the_fermi_level": {"−1.5 to 0 eV": 0.96, "−0.3 to 0 eV": 0.66, "0 to 0.3 eV": 0.63, "0 to 1.5 eV": 0.93}, "shares_at_the_fermi_level_percent": {"Ru 4d": 61, "Tc 4d": 23, "Ir 5d": 7, "the rest": 8}, "states_at_the_fermi_level_per_eV_per_atom_of_its_element": {"Tc 4d": 0.62, "Ru 4d": 0.67, "Ir 5d": 0.4}}, "ground_state": {"method": "r²SCAN", "program": "our DFT code", "energy_above_hull_meV_per_atom": 0, "magnetic_order": "none"}, "notes_on_the_results": {"notes": ["Within 1.5 eV of the Fermi level the density of states, per eV and atom and averaged over about 0.1 eV, is highest (1.54) at the upper end of that range. Within 1.5 eV of the Fermi level it is lowest (0.60) at +0.30 eV."]}, "run_times": {"this_property": ["Our DFT code, r²SCAN single point with density of states (8 atoms, 8×8×8 k-mesh, 2,940-point k-mesh for the density of states): 50 s on 16 vCPUs (AMD EPYC)."]}}